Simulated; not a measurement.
{"material": "I4/mcm Ta₂B(101) on Pmc2₁ ScAlN₂(100) [wurtzite (11-20)]", "family": "metals on semiconductors and insulators", "design": {"substrate": "ScAlN2", "film": "Ta2B", "fit": 1}, "method": "One abrupt interface between two stoichiometric slabs in vacuum, at 0 K, with the film strained to the substrate. Indices are on the axes of each space group's standard setting. Each crystal was relaxed beforehand in r²SCAN+rVV10 in VASP. The learned potential PET-MAD ranked its faces and endings, and with D3 chose the arrangement, and but for magnetic metals and some other magnets set the film's thinning and inner displacements and each slab's far face, which DFT holds as they are. r²SCAN+rVV10 in our DFT code (PAW, 480 eV, dipole correction) relaxed up to 6 Å on each side of the interface, and the same atoms of each slab alone, for up to three pairs of endings. The values are those of the pair with the highest work of separation less the cost of its two cuts, which is the potential's less what the bare slabs gain in DFT. Band edges are those of the unstrained bulk crystals in HSE06, plus any spin–orbit shift from r²SCAN in VASP, lined up by the atoms' potentials in each slab's middle, and followed to the interface along any field there.", "check_against_measurements": {"summary": "The barriers were compared with published measurements on 249 pairs, whatever face was measured and with a pair's two barriers related by its measured gap, and were 0.45 eV off for electrons and 0.53 for holes (root mean square), with the largest misses on wide gaps. Their differences between two substrates under one metal beat predicting none, though for electrons only narrowly without the gaps of over 5 eV, but those between two metals on one substrate didn't: they were 0.44 eV off against 0.38, though 70% of those measured at 0.2 eV or more had the right sign. The works were compared with those of 62 pairs, mostly from liquid drops on ceramics or glass and then raised by 28% (the median by which the solid metals' calculated surface energies exceed their liquids' measured surface tensions), and were 0.76 J/m² too high on average, most of all on nitrides, SiC and diamond, and their differences were worse than predicting none (1.04 against 0.54 J/m²). The dipole is unchecked. Where two metals' barriers were calculated to differ by 0.65 eV or more, the measured difference was typically a third of that, so a ranking of metals is the calculation's, and may not hold in real contacts. The 25 electron barriers that were calculated at 0.6 eV or less, with 1.5 eV or more for holes, were 0.5 eV too low on average. About a fifth of the library was added after this comparison: most of its magnets, ordered alloys and semimetals, every crystal of over 24 atoms, and those with Pr, Nd or a noble gas. Eleven electron barriers with those metals, seven of them Cr's, were then 0.77 eV off, or 0.43 without Cr on BN, which was 2.2 eV too low. Three more were stopped unfinished.", "properties": {"electron barrier": {"bar": "missed, with an error in a change of substrate of 0.63 eV, against a bar of 0.40 and 1.31 for predicting no change", "least_change_taken_as_resolved": "0.65 eV"}, "hole barrier": {"bar": "missed, with an error in a change of substrate of 0.80 eV, against a bar of 0.40 and 1.71 for predicting no change", "least_change_taken_as_resolved": "0.8 eV"}}, "failed": {"a barrier's change between two metals on one substrate": "an error of 0.44 eV, against a bar of 0.40 and 0.38 for predicting no change", "work of separation": "an error in a change of 1.04 J/m², against a bar of 0.45 and 0.54 for predicting no change"}}, "known_limit": "Against measurements of liquid metals on crystals with a gap, this method's works of separation did worse than predicting no change. They are those of ideal, clean faces, and can be many times the measured ones, above all on diamond, SiC and nitrides.", "warnings": ["Under this face, ScAlN₂'s ordered cell has planes with unlike shares of Sc and Al, where a random alloy's are alike. So its bare levels and the values belong to this ordering and ending, and needn't be the alloy's.", "ScAlN₂ is a small ordered cell, which stands for a crystal whose mixed atoms are usually disordered. Its gap and band edges may differ from a random one's by a few tenths of an eV.", "Nothing tests how far the two crystals would react in time, or whether this interface could be grown. Other faces, endings or oxygen contents can give very different values."], "caution": "Some of these results are doubtful; see the notes after them.", "substrate": {"formula": "ScAlN2", "space_group": "Pmc2_1", "lattice_lengths_A": [3.322, 5.916, 4.934], "face": "(100)", "cells_in_the_ending": 1, "outer_planes_before_relaxing": "Al₂N₂, Sc₂N₂ at 1.7 Å", "on_the_relaxed_bare_face": "each element's outermost atom lies at a depth of 0.0 Å for N, 0.3 Å for Al and 1.6 Å for Sc", "hse06_gap_eV": 4.21, "r2scan_rvv10_gap_without_spin_orbit_coupling_eV": 3.37, "spin_orbit_coupling_included": false, "bare_ionisation_energy_eV": 6.83, "bare_electron_affinity_eV": 2.63}, "film": {"formula": "Ta2B", "space_group": "I4/mcm", "lattice_lengths_A": [5.768, 5.768, 4.861], "face": "(101)", "cells_in_the_ending": 1, "outer_planes_before_relaxing": "Ta, B at 0.3 Å, Ta at 0.6 Å, Ta at 1.9 Å", "on_the_relaxed_bare_face": "each element's outermost atom lies at a depth of 0.0 Å for Ta and 0.5 Å for B", "note": "The lattice lengths are the unstrained crystal's, and the bare levels the strained film's.", "bare_work_function_eV": 3.65}, "fit": "4 cells of Ta₂B(101) on 3 of ScAlN₂(100), with [010] along [010], in 87.6 Å² and 228 atoms; the film is strained by +2.5% and −1.9% in the plane and −0.1% along its normal", "values": {"electron_barrier_eV": 1.7, "hole_barrier_eV": 2.51, "work_of_separation_J_per_m2": 2.93, "shortest_distance_across_A": 1.96, "interface_dipole_eV": -0.67}, "standard_errors": {}, "definitions": {"electron_barrier_eV": "The substrate's conduction edge less the Fermi level.", "hole_barrier_eV": "The Fermi level less the substrate's valence edge.", "work_of_separation_J_per_m2": "The energy to part the interface into two relaxed slabs, with the film still strained.", "shortest_distance_across_A": "The shortest distance between an atom of the substrate and one of the film.", "interface_dipole_eV": "How far joining raises the film's levels against the substrate's, from where a common vacuum level puts them."}, "search": ["the learned potential PET-MAD, with D3's dispersion, relaxed 32 placings of 2 pairs of endings, and has a work of separation of 3.14 J/m² for this one", "ScAlN₂ ends, before relaxing and in one cell of its face, in Al₂N₂, Sc₂N₂ at 1.7 Å", "Ta₂B ends, before relaxing and in one cell of its face, in Ta, B at 0.3 Å, Ta at 0.6 Å, Ta at 1.9 Å", "ScAlN₂'s indices are on its ordered cell's axes, and its (100) is the (11-20) face of its parent wurtzite"], "other_endings": ["in the same DFT with ScAlN₂ ending in Sc₂N₂, Al₂N₂ at 1.7 Å, which ranks 0.40 J/m² behind: electron barrier 1.89 eV, hole barrier 2.32 eV, dipole +2.04 eV and work of separation 2.53 J/m², with a bare ionisation energy of 3.92 eV for ScAlN₂ and Ta–N nearest across (its joined cell's furthest atom, of Ta, moved 1.18 Å; less sure, for states deep in a bare slab's gap)"], "bonding": "shortest distance across 1.96 Å (Ta–N, the film's atom first); contacts within 1.17 times their covalent radii and 0.7 Å of both atoms' shortest: Ta–N 12.6 per nm² at 1.96–2.54 Å, B–Al 2.3 per nm² at 2.34–2.37 Å, Ta–Al 12.6 per nm² at 2.52–3.26 Å", "structure": {"cell_A": [[0.0, 5.916, 0.0], [-14.802, 0.0, 0.0], [0.0, 0.0, 44.8]], "symbols": "Sc Sc N N Al Al N N Sc Sc N N Al Al N N Sc Sc N N Al Al N N Sc Sc N N Al Al N N Sc Sc N N Al Al N N Sc Sc N N Al Al N N Sc Sc N N Al Al N N Sc Sc N N Al Al N N Sc Sc N N Al Al N N Sc Sc N N Al Al N N Sc Sc N N Al Al N N Sc Sc N N Al Al N N Sc Sc N N Al Al N N Sc Sc N N Al Al N N Sc Sc N N Al Al N N Sc Sc N N Al Al N N Sc Sc N N Al Al N N Sc Sc N N Al Al N N Ta B Ta Ta B Ta Ta B Ta Ta B Ta Ta B Ta Ta B Ta Ta B Ta Ta B Ta Ta B Ta Ta B Ta Ta B Ta Ta B Ta Ta B Ta Ta B Ta Ta B Ta Ta B Ta Ta B Ta Ta B Ta Ta B Ta Ta B Ta Ta B Ta Ta B Ta Ta B Ta Ta B Ta Ta B Ta Ta B Ta Ta B Ta Ta B Ta", "substrate_atoms": 144, "positions_from_the_learned_potential_A": [[-4.97, 4.91, 6.68], [-7.43, 1.01, 6.68], [-7.79, 4.94, 6.81], [-5.33, 0.98, 6.81], [-7.35, 3.93, 8.36], [-9.82, 1.99, 8.36], [-5.45, 3.79, 8.31], [-7.92, 2.12, 8.31], [-4.94, 4.88, 10.02], [-7.41, 1.04, 10.02], [-7.71, 4.83, 10.04], [-5.25, 1.09, 10.04], [-7.31, 3.9, 11.68], [-9.78, 2.01, 11.68], [-5.43, 3.78, 11.68], [-7.9, 2.13, 11.68], [-4.94, 4.88, 13.34], [-7.4, 1.04, 13.34], [-7.71, 4.83, 13.34], [-5.24, 1.09, 13.34], [-7.31, 3.9, 15.0], [-9.78, 2.01, 15.0], [-5.43, 3.78, 15.0], [-7.9, 2.13, 15.0], [-4.94, 4.88, 16.66], [-7.4, 1.04, 16.66], [-7.71, 4.83, 16.66], [-5.24, 1.09, 16.66], [-7.31, 3.9, 18.32], [-9.78, 2.01, 18.32], [-5.43, 3.78, 18.32], [-7.9, 2.13, 18.32], [-4.94, 4.88, 19.98], [-7.4, 1.04, 19.98], [-7.71, 4.83, 19.98], [-5.24, 1.09, 19.98], [-7.31, 3.89, 21.62], [-9.83, 1.93, 21.64], [-5.42, 3.85, 21.67], [-7.95, 2.12, 21.75], [-4.94, 5.19, 23.14], [-7.59, 1.11, 23.53], [-7.6, 4.91, 23.23], [-5.44, 1.3, 23.18], [-7.09, 4.31, 24.94], [-10.51, 1.4, 24.87], [-5.14, 4.27, 25.05], [-8.68, 1.2, 25.37], [-0.03, 4.91, 6.68], [-2.5, 1.01, 6.68], [-2.86, 4.94, 6.81], [-0.39, 0.98, 6.81], [-2.41, 3.93, 8.36], [-4.88, 1.99, 8.36], [-0.51, 3.79, 8.31], [-2.98, 2.12, 8.31], [-0.01, 4.88, 10.02], [-2.48, 1.04, 10.02], [-2.78, 4.83, 10.04], [-0.31, 1.09, 10.04], [-2.38, 3.9, 11.68], [-4.84, 2.01, 11.68], [-0.5, 3.78, 11.68], [-2.96, 2.13, 11.68], [-0.0, 4.88, 13.34], [-2.47, 1.04, 13.34], [-2.77, 4.83, 13.34], [-0.31, 1.09, 13.34], [-2.38, 3.9, 15.0], [-4.84, 2.01, 15.0], [-0.5, 3.78, 15.0], [-2.96, 2.13, 15.0], [-0.0, 4.88, 16.66], [-2.47, 1.04, 16.66], [-2.77, 4.83, 16.66], [-0.31, 1.09, 16.66], [-2.38, 3.9, 18.32], [-4.84, 2.01, 18.32], [-0.5, 3.78, 18.32], [-2.96, 2.13, 18.32], [-0.0, 4.88, 19.98], [-2.47, 1.04, 19.98], [-2.77, 4.83, 19.98], [-0.31, 1.09, 19.98], [-2.4, 3.96, 21.63], [-4.83, 2.09, 21.57], [-0.54, 3.75, 21.66], [-2.95, 2.17, 21.74], [-0.25, 4.64, 23.48], [-2.18, 1.39, 23.5], [-2.78, 5.14, 23.26], [-0.09, 0.82, 23.08], [-3.03, 4.6, 25.07], [-4.92, 2.29, 24.58], [-0.65, 2.92, 24.59], [-3.18, 2.66, 25.12], [-9.9, 4.91, 6.68], [-12.37, 1.01, 6.68], [-12.72, 4.94, 6.81], [-10.26, 0.98, 6.81], [-12.28, 3.93, 8.36], [-14.75, 1.99, 8.36], [-10.38, 3.79, 8.31], [-12.85, 2.12, 8.31], [-9.88, 4.88, 10.02], [-12.35, 1.04, 10.02], [-12.65, 4.83, 10.04], [-10.18, 1.09, 10.04], [-12.24, 3.9, 11.68], [-14.71, 2.01, 11.68], [-10.36, 3.78, 11.68], [-12.83, 2.13, 11.68], [-9.87, 4.88, 13.34], [-12.34, 1.04, 13.34], [-12.64, 4.83, 13.34], [-10.18, 1.09, 13.34], [-12.24, 3.9, 15.0], [-14.71, 2.01, 15.0], [-10.36, 3.78, 15.0], [-12.83, 2.13, 15.0], [-9.87, 4.88, 16.66], [-12.34, 1.04, 16.66], [-12.64, 4.83, 16.66], [-10.18, 1.09, 16.66], [-12.24, 3.9, 18.32], [-14.71, 2.01, 18.32], [-10.36, 3.78, 18.32], [-12.83, 2.13, 18.32], [-9.87, 4.88, 19.98], [-12.34, 1.04, 19.98], [-12.64, 4.83, 19.98], [-10.18, 1.09, 19.98], [-12.24, 3.82, 21.58], [-14.69, 1.99, 21.58], [-10.36, 3.74, 21.72], [-12.82, 2.08, 21.61], [-9.77, 4.64, 23.47], [-12.54, 0.67, 23.06], [-12.83, 4.54, 23.24], [-10.36, 0.75, 23.12], [-12.37, 3.53, 24.64], [-14.52, 1.37, 24.86], [-10.56, 3.3, 25.09], [-12.61, 1.62, 24.98], [-9.91, 5.82, 38.12], [-8.33, 3.93, 37.67], [-10.63, 2.83, 37.64], [-8.42, 1.86, 36.39], [-7.07, 3.9, 36.18], [-9.19, 4.95, 35.72], [-10.56, 2.86, 34.54], [-12.7, 3.89, 34.09], [-7.61, 2.92, 33.91], [-9.07, 4.87, 32.67], [-11.29, 3.88, 32.36], [-9.81, 1.91, 32.05], [-7.59, 2.93, 30.8], [-9.9, 3.89, 30.66], [-12.02, 2.86, 30.18], [-9.69, 2.0, 28.95], [-8.11, 3.91, 28.5], [-10.42, 4.84, 28.4], [-11.9, 2.86, 27.06], [-6.89, 3.88, 27.2], [-8.93, 2.99, 26.39], [-13.61, 2.86, 38.12], [-12.03, 0.97, 37.67], [-14.33, 5.79, 37.64], [-12.12, 4.81, 36.39], [-10.77, 0.95, 36.18], [-12.89, 1.99, 35.72], [-14.26, 5.82, 34.54], [-1.6, 0.93, 34.09], [-11.31, 5.87, 33.91], [-12.78, 1.91, 32.67], [-0.19, 0.92, 32.36], [-13.51, 4.87, 32.05], [-11.28, 5.89, 30.81], [-13.6, 0.93, 30.64], [-0.92, 5.8, 30.16], [-13.37, 4.93, 29.02], [-11.83, 0.93, 28.52], [-14.15, 1.83, 28.37], [-0.82, 5.77, 27.0], [-10.66, 0.85, 27.16], [-12.74, 0.01, 26.49], [-2.51, 5.82, 38.12], [-0.93, 3.93, 37.67], [-3.23, 2.83, 37.64], [-1.02, 1.86, 36.39], [-14.47, 3.9, 36.18], [-1.79, 4.95, 35.72], [-3.16, 2.86, 34.54], [-5.3, 3.89, 34.09], [-0.21, 2.92, 33.91], [-1.67, 4.87, 32.67], [-3.89, 3.88, 32.36], [-2.41, 1.91, 32.05], [-0.19, 2.92, 30.79], [-2.49, 3.88, 30.63], [-4.61, 2.85, 30.17], [-2.28, 1.96, 28.97], [-0.68, 3.87, 28.45], [-3.03, 4.76, 28.36], [-4.49, 2.84, 27.01], [-14.16, 3.91, 27.12], [-1.49, 2.79, 26.34], [-6.21, 2.86, 38.12], [-4.63, 0.97, 37.67], [-6.93, 5.79, 37.64], [-4.72, 4.81, 36.39], [-3.37, 0.95, 36.18], [-5.49, 1.99, 35.72], [-6.86, 5.82, 34.54], [-9.0, 0.93, 34.09], [-3.91, 5.87, 33.91], [-5.37, 1.91, 32.67], [-7.59, 0.92, 32.36], [-6.11, 4.87, 32.05], [-3.88, 5.88, 30.79], [-6.2, 0.94, 30.65], [-8.32, 5.84, 30.18], [-5.98, 4.94, 29.0], [-4.4, 0.9, 28.5], [-6.74, 1.85, 28.4], [-8.21, 0.03, 26.95], [-3.17, 0.81, 27.13], [-5.3, 5.84, 26.51]], "relaxed_positions_A": [[-4.97, 4.91, 6.68], [-7.43, 1.01, 6.68], [-7.79, 4.94, 6.81], [-5.33, 0.98, 6.81], [-7.35, 3.93, 8.36], [-9.82, 1.99, 8.36], [-5.45, 3.79, 8.31], [-7.92, 2.12, 8.31], [-4.94, 4.88, 10.02], [-7.41, 1.04, 10.02], [-7.71, 4.83, 10.04], [-5.25, 1.09, 10.04], [-7.31, 3.9, 11.68], [-9.78, 2.01, 11.68], [-5.43, 3.78, 11.68], [-7.9, 2.13, 11.68], [-4.94, 4.88, 13.34], [-7.4, 1.04, 13.34], [-7.71, 4.83, 13.34], [-5.24, 1.09, 13.34], [-7.31, 3.9, 15.0], [-9.78, 2.01, 15.0], [-5.43, 3.78, 15.0], [-7.9, 2.13, 15.0], [-4.94, 4.88, 16.66], [-7.4, 1.04, 16.66], [-7.71, 4.83, 16.66], [-5.24, 1.09, 16.66], [-7.31, 3.9, 18.32], [-9.78, 2.01, 18.32], [-5.43, 3.78, 18.32], [-7.9, 2.13, 18.32], [-4.94, 4.88, 19.98], [-7.4, 1.04, 19.98], [-7.71, 4.83, 19.98], [-5.24, 1.09, 19.98], [-7.3, 3.89, 21.62], [-9.82, 1.94, 21.65], [-5.41, 3.84, 21.65], [-7.94, 2.12, 21.72], [-4.95, 5.18, 23.15], [-7.58, 1.11, 23.53], [-7.6, 4.93, 23.2], [-5.44, 1.29, 23.18], [-7.12, 4.3, 24.92], [-10.5, 1.41, 24.86], [-5.16, 4.2, 25.03], [-8.65, 1.17, 25.38], [-0.03, 4.91, 6.68], [-2.5, 1.01, 6.68], [-2.86, 4.94, 6.81], [-0.39, 0.98, 6.81], [-2.41, 3.93, 8.36], [-4.88, 1.99, 8.36], [-0.51, 3.79, 8.31], [-2.98, 2.12, 8.31], [-0.01, 4.88, 10.02], [-2.48, 1.04, 10.02], [-2.78, 4.83, 10.04], [-0.31, 1.09, 10.04], [-2.38, 3.9, 11.68], [-4.84, 2.01, 11.68], [-0.5, 3.78, 11.68], [-2.96, 2.13, 11.68], [-0.0, 4.88, 13.34], [-2.47, 1.04, 13.34], [-2.77, 4.83, 13.34], [-0.31, 1.09, 13.34], [-2.38, 3.9, 15.0], [-4.84, 2.01, 15.0], [-0.5, 3.78, 15.0], [-2.96, 2.13, 15.0], [-0.0, 4.88, 16.66], [-2.47, 1.04, 16.66], [-2.77, 4.83, 16.66], [-0.31, 1.09, 16.66], [-2.38, 3.9, 18.32], [-4.84, 2.01, 18.32], [-0.5, 3.78, 18.32], [-2.96, 2.13, 18.32], [-0.0, 4.88, 19.98], [-2.47, 1.04, 19.98], [-2.77, 4.83, 19.98], [-0.31, 1.09, 19.98], [-2.4, 3.96, 21.64], [-4.81, 2.08, 21.59], [-0.53, 3.75, 21.64], [-2.94, 2.15, 21.73], [-0.25, 4.64, 23.48], [-2.15, 1.37, 23.53], [-2.79, 5.12, 23.23], [-0.06, 0.81, 23.06], [-3.01, 4.61, 25.06], [-4.89, 2.23, 24.62], [-0.61, 2.91, 24.57], [-3.14, 2.67, 25.12], [-9.9, 4.91, 6.68], [-12.37, 1.01, 6.68], [-12.72, 4.94, 6.81], [-10.26, 0.98, 6.81], [-12.28, 3.93, 8.36], [-14.75, 1.99, 8.36], [-10.38, 3.79, 8.31], [-12.85, 2.12, 8.31], [-9.88, 4.88, 10.02], [-12.35, 1.04, 10.02], [-12.65, 4.83, 10.04], [-10.18, 1.09, 10.04], [-12.24, 3.9, 11.68], [-14.71, 2.01, 11.68], [-10.36, 3.78, 11.68], [-12.83, 2.13, 11.68], [-9.87, 4.88, 13.34], [-12.34, 1.04, 13.34], [-12.64, 4.83, 13.34], [-10.18, 1.09, 13.34], [-12.24, 3.9, 15.0], [-14.71, 2.01, 15.0], [-10.36, 3.78, 15.0], [-12.83, 2.13, 15.0], [-9.87, 4.88, 16.66], [-12.34, 1.04, 16.66], [-12.64, 4.83, 16.66], [-10.18, 1.09, 16.66], [-12.24, 3.9, 18.32], [-14.71, 2.01, 18.32], [-10.36, 3.78, 18.32], [-12.83, 2.13, 18.32], [-9.87, 4.88, 19.98], [-12.34, 1.04, 19.98], [-12.64, 4.83, 19.98], [-10.18, 1.09, 19.98], [-12.22, 3.82, 21.59], [-14.69, 2.0, 21.58], [-10.34, 3.75, 21.72], [-12.81, 2.09, 21.6], [-9.76, 4.63, 23.5], [-12.54, 0.67, 23.06], [-12.82, 4.54, 23.24], [-10.35, 0.76, 23.12], [-12.4, 3.52, 24.65], [-14.52, 1.34, 24.87], [-10.56, 3.31, 25.08], [-12.61, 1.6, 24.98], [-9.9, 5.78, 38.12], [-8.32, 3.89, 37.67], [-10.61, 2.78, 37.63], [-8.41, 1.81, 36.38], [-7.06, 3.86, 36.17], [-9.18, 4.9, 35.72], [-10.54, 2.82, 34.53], [-12.69, 3.85, 34.09], [-7.59, 2.87, 33.91], [-9.06, 4.83, 32.66], [-11.28, 3.83, 32.35], [-9.79, 1.87, 32.04], [-7.56, 2.87, 30.81], [-9.83, 3.85, 30.59], [-11.99, 2.82, 30.19], [-9.67, 1.95, 28.95], [-8.13, 3.9, 28.55], [-10.44, 4.82, 28.39], [-11.87, 2.82, 27.07], [-6.91, 3.84, 27.21], [-8.92, 2.96, 26.41], [-13.6, 2.82, 38.12], [-12.02, 0.93, 37.67], [-14.31, 5.74, 37.63], [-12.11, 4.77, 36.38], [-10.76, 0.9, 36.17], [-12.88, 1.94, 35.72], [-14.24, 5.78, 34.53], [-1.59, 0.89, 34.09], [-11.29, 5.83, 33.91], [-12.76, 1.87, 32.66], [-0.17, 0.88, 32.35], [-13.49, 4.82, 32.04], [-11.25, 5.83, 30.81], [-13.53, 0.89, 30.58], [-0.89, 5.79, 30.17], [-13.38, 4.87, 29.01], [-11.85, 0.9, 28.56], [-14.15, 1.8, 28.34], [-0.81, 5.74, 27.0], [-10.62, 0.84, 27.17], [-12.71, -0.01, 26.51], [-2.5, 5.78, 38.12], [-0.92, 3.89, 37.67], [-3.21, 2.78, 37.63], [-1.01, 1.81, 36.38], [-14.46, 3.86, 36.17], [-1.78, 4.9, 35.72], [-3.14, 2.82, 34.53], [-5.29, 3.85, 34.09], [-0.19, 2.87, 33.91], [-1.66, 4.83, 32.66], [-3.87, 3.83, 32.35], [-2.39, 1.87, 32.04], [-0.16, 2.88, 30.79], [-2.42, 3.84, 30.56], [-4.58, 2.82, 30.18], [-2.28, 1.9, 28.94], [-0.69, 3.84, 28.49], [-3.04, 4.76, 28.32], [-4.5, 2.82, 27.04], [-14.11, 3.9, 27.07], [-1.47, 2.81, 26.33], [-6.2, 2.82, 38.12], [-4.62, 0.93, 37.67], [-6.91, 5.74, 37.63], [-4.71, 4.77, 36.38], [-3.36, 0.9, 36.17], [-5.48, 1.94, 35.72], [-6.84, 5.78, 34.53], [-8.99, 0.89, 34.09], [-3.89, 5.83, 33.91], [-5.36, 1.87, 32.66], [-7.58, 0.88, 32.35], [-6.09, 4.82, 32.04], [-3.85, 5.82, 30.8], [-6.13, 0.9, 30.59], [-8.29, 5.8, 30.19], [-5.97, 4.9, 28.98], [-4.41, 0.88, 28.53], [-6.73, 1.83, 28.38], [-8.2, -0.03, 26.97], [-3.19, 0.84, 27.12], [-5.27, 5.8, 26.5]], "largest_force_eV_per_A": 0.045}, "notes_on_the_results": {"warnings": ["The slab of ScAlN₂ carries a field, by which its levels are put 0.13 eV lower at the interface than in its middle. The values are less sure for that.", "The joined cell has rearranged, moving an atom of N in ScAlN₂ by 1.3 Å, and another search could end elsewhere."]}, "run_times": ["structure search with the learned potential PET-MAD and D3 (228 atoms): 467 s on 16 vCPUs (AMD EPYC).", "r²SCAN+rVV10 potentials and edges of a bulk crystal in our DFT code (8 atoms): 4 s on 16 vCPUs (AMD EPYC).", "HSE06 band edges of a bulk crystal in our DFT code (8 atoms): 5 s on 16 vCPUs (AMD EPYC).", "r²SCAN+rVV10 relaxation of a slab in our DFT code, 5 runs (84 to 228 atoms): 140 to 3,371 s each on 16 vCPUs (Intel Xeon).", "r²SCAN+rVV10 single point of a slab in our DFT code, 5 runs (84 to 228 atoms): 113 to 541 s each on 16 vCPUs (Intel Xeon)."]}